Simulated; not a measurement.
{"series": "Reactions of MoH2Cl2 in the gas: exchange at Mo–Cl", "what_changes": "the other molecule", "about": "These values are gathered from the members' own records, and the series may have further members that aren't given here. A pair of members is compared in the methods that have both. The methods disagree on it if two put it in opposite orders, each by more than any stated margin, and it's otherwise too close to tell if one is within that margin. Signs are counted likewise. A percentage is null where the mean size is within the margin. Agreement between methods doesn't show that they're right.", "quantities": [{"quantity": "the reaction's enthalpy at 298 K, in kJ/mol", "methods_and_checks": ["Single points in def2-TZVPD in PySCF, on ωB97X-D3(BJ) structures (or in a few cases ωB97X-V's) that the learned potential OrbMol-v2 proposed, with harmonic thermal terms. Each is one reaction of free molecules in the gas, which was listed by rule, and the pair may react faster in another way. Against measurements on small molecules, ωB97M-V missed three of our five marks. Its reaction enthalpies are off by 7 kJ/mol on average (8%) in 27 cases with no transition metal, which passed, and by 20 (24%) in 14 with one, which missed. Its 16 rates of abstraction are off threefold on average, which passed. Its 12 other rates are off twentyfold, and their changes between like cases by 106%, which missed. The worst are its only two of transition metals: Ti(NMe2)4 with NH3 is ten million times too slow, for no known reason, and Fe(CO)4 with H2, which changes spin, 20,000 times too fast. Its 20 activation energies are off by 7 kJ/mol (42%), which missed. In that order CCSD(T), which lacks that Ti case, is off by 6%, 16%, elevenfold, eightfold and 21%. Four more cases have no calculated rate. Nearly all the rates are of silanes and germanes, and none is of Mo, W, Ru, Rh or Ir, nor of an exchange between centres, a silylation, an addition to an oxo or a transfer of O."], "members": [{"member": "MoH2Cl2 + AlH3 → MoH3Cl + AlH2Cl (MoH2Cl2 as a triplet) (MoH3Cl as a triplet)", "note": "Its own record has doubts.", "ωB97M-V": -14.1, "PW6B95-D3(BJ)": -9.0, "PBE0-D3(BJ)": -10.6, "r²SCAN-D4": -11.7}, {"member": "MoH2Cl2 + BH3 → MoH3Cl + BH2Cl (MoH2Cl2 as a triplet) (MoH3Cl as a triplet)", "note": "Its own record has doubts.", "ωB97M-V": 50.2, "PW6B95-D3(BJ)": 52.7, "PBE0-D3(BJ)": 49.6, "r²SCAN-D4": 52.3}, {"member": "MoH2Cl2 + H2 → MoH3Cl + HCl (MoH2Cl2 as a triplet) (MoH3Cl as a triplet)", "ωB97M-V": 136.7, "PW6B95-D3(BJ)": 144.4, "PBE0-D3(BJ)": 138.9, "r²SCAN-D4": 147.4}, {"member": "MoH2Cl2 + SiH4 → MoH3Cl + SiH3Cl (MoH2Cl2 as a triplet) (MoH3Cl as a triplet)", "note": "Its own record has doubts.", "ωB97M-V": 62.2, "PW6B95-D3(BJ)": 68.3, "PBE0-D3(BJ)": 65.8, "r²SCAN-D4": 68.4}], "agreement": {"margin": 4.0, "all methods": {"on_each_member's_sign": {"agree": 4, "disagree": 0}, "on_each_pair's_order": {"agree": 6, "disagree": 0}}, "PW6B95-D3(BJ) against ωB97M-V": {"on_each_member's_sign": {"agree": 4, "disagree": 0}, "on_each_pair's_order": {"agree": 6, "disagree": 0}, "mean_difference": 5.35, "mean_absolute_difference_as_percent_of_the_mean_size": 8.1, "mean_absolute_difference_in_changes_between_members_as_percent_of_their_mean_size": 3.6}, "PBE0-D3(BJ) against ωB97M-V": {"on_each_member's_sign": {"agree": 4, "disagree": 0}, "on_each_pair's_order": {"agree": 6, "disagree": 0}, "mean_difference": 2.18, "mean_absolute_difference_as_percent_of_the_mean_size": 3.8, "mean_absolute_difference_in_changes_between_members_as_percent_of_their_mean_size": 3.0}, "r²SCAN-D4 against ωB97M-V": {"on_each_member's_sign": {"agree": 4, "disagree": 0}, "on_each_pair's_order": {"agree": 6, "disagree": 0}, "mean_difference": 5.35, "mean_absolute_difference_as_percent_of_the_mean_size": 8.1, "mean_absolute_difference_in_changes_between_members_as_percent_of_their_mean_size": 6.4}}}]}